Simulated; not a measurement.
{"material": "P6/mmm ZrB₂(0001) on 6H SiC(0001)B", "family": "metals on semiconductors and insulators", "design": {"substrate": "SiC 6H", "film": "ZrB2", "fit": 1}, "method": "One abrupt interface between two stoichiometric slabs in vacuum, at 0 K, with the film strained to the substrate. Indices are on the axes of each space group's standard setting. Each crystal was relaxed beforehand in r²SCAN+rVV10 in VASP. The learned potential PET-MAD ranked its faces and endings, and with D3 chose the arrangement, and but for magnetic metals and some other magnets set the film's thinning and inner displacements and each slab's far face, which DFT holds as they are. r²SCAN+rVV10 in our DFT code (PAW, 480 eV, dipole correction) relaxed up to 6 Å on each side of the interface, and the same atoms of each slab alone, for up to three pairs of endings. The values are those of the pair with the highest work of separation less the cost of its two cuts, which is the potential's less what the bare slabs gain in DFT. Band edges are those of the unstrained bulk crystals in HSE06, plus any spin–orbit shift from r²SCAN in VASP, lined up by the atoms' potentials in each slab's middle, and followed to the interface along any field there.", "check_against_measurements": {"summary": "The barriers were compared with published measurements on 249 pairs, whatever face was measured and with a pair's two barriers related by its measured gap, and were 0.45 eV off for electrons and 0.53 for holes (root mean square), with the largest misses on wide gaps. Their differences between two substrates under one metal beat predicting none, though for electrons only narrowly without the gaps of over 5 eV, but those between two metals on one substrate didn't: they were 0.44 eV off against 0.38, though 70% of those measured at 0.2 eV or more had the right sign. The works were compared with those of 62 pairs, mostly from liquid drops on ceramics or glass and then raised by 28% (the median by which the solid metals' calculated surface energies exceed their liquids' measured surface tensions), and were 0.76 J/m² too high on average, most of all on nitrides, SiC and diamond, and their differences were worse than predicting none (1.04 against 0.54 J/m²). The dipole is unchecked. Where two metals' barriers were calculated to differ by 0.65 eV or more, the measured difference was typically a third of that, so a ranking of metals is the calculation's, and may not hold in real contacts. The 25 electron barriers that were calculated at 0.6 eV or less, with 1.5 eV or more for holes, were 0.5 eV too low on average. About a fifth of the library was added after this comparison: most of its magnets, ordered alloys and semimetals, every crystal of over 24 atoms, and those with Pr, Nd or a noble gas. Eleven electron barriers with those metals, seven of them Cr's, were then 0.77 eV off, or 0.43 without Cr on BN, which was 2.2 eV too low. Three more were stopped unfinished.", "properties": {"electron barrier": {"bar": "missed, with an error in a change of substrate of 0.63 eV, against a bar of 0.40 and 1.31 for predicting no change", "least_change_taken_as_resolved": "0.65 eV"}, "hole barrier": {"bar": "missed, with an error in a change of substrate of 0.80 eV, against a bar of 0.40 and 1.71 for predicting no change", "least_change_taken_as_resolved": "0.8 eV"}}, "failed": {"a barrier's change between two metals on one substrate": "an error of 0.44 eV, against a bar of 0.40 and 0.38 for predicting no change", "work of separation": "an error in a change of 1.04 J/m², against a bar of 0.45 and 0.54 for predicting no change"}}, "known_limit": "Against measurements of liquid metals on crystals with a gap, this method's works of separation did worse than predicting no change. They are those of ideal, clean faces, and can be many times the measured ones, above all on diamond, SiC and nitrides.", "warnings": ["Nothing tests how far the two crystals would react in time, or whether this interface could be grown. Other faces, endings or oxygen contents can give very different values."], "caution": "Some of these results are doubtful; see the notes after them.", "substrate": {"formula": "SiC", "space_group": "P6_3mc (6H)", "lattice_lengths_A": [3.074, 3.074, 15.086], "face": "(0001)B", "cells_in_the_ending": 4, "outer_planes_before_relaxing": "C₃, Si₄ at 0.6 Å, C₄ at 2.5 Å", "on_the_relaxed_bare_face": "each element's outermost atom lies at a depth of 0.0 Å for C and 0.5 Å for Si", "hse06_gap_eV": 2.91, "r2scan_rvv10_gap_without_spin_orbit_coupling_eV": 2.36, "spin_orbit_coupling_included": false, "bare_ionisation_energy_eV": 7.38, "bare_electron_affinity_eV": 4.46}, "film": {"formula": "ZrB2", "space_group": "P6/mmm", "lattice_lengths_A": [3.165, 3.165, 3.547], "face": "(0001)", "cells_in_the_ending": 1, "outer_planes_before_relaxing": "Zr, B₂ at 1.8 Å", "on_the_relaxed_bare_face": "each element's outermost atom lies at a depth of 0.0 Å for Zr and 1.7 Å for B", "note": "The lattice lengths are the unstrained crystal's, and the bare levels the strained film's.", "bare_work_function_eV": 4.75}, "fit": "4 cells of ZrB₂(0001) on 4 of SiC(0001)B, with [2-1-10] along [11-20], in 32.7 Å² and 120 atoms; the film is strained by −2.9% and −2.9% in the plane and +2.1% along its normal", "values": {"electron_barrier_eV": 0.54, "hole_barrier_eV": 2.38, "work_of_separation_J_per_m2": 6.15, "shortest_distance_across_A": 2.44, "interface_dipole_eV": -0.25}, "standard_errors": {}, "definitions": {"electron_barrier_eV": "The substrate's conduction edge less the Fermi level.", "hole_barrier_eV": "The Fermi level less the substrate's valence edge.", "work_of_separation_J_per_m2": "The energy to part the interface into two relaxed slabs, with the film still strained.", "shortest_distance_across_A": "The shortest distance between an atom of the substrate and one of the film.", "interface_dipole_eV": "How far joining raises the film's levels against the substrate's, from where a common vacuum level puts them."}, "search": ["the learned potential PET-MAD, with D3's dispersion, relaxed 48 placings of 6 pairs of endings, and has a work of separation of 6.44 J/m² for this one", "SiC(0001)B is made neutral by a partly filled outer plane, and ends, before relaxing and in 4 cells of its face, in C₃, Si₄ at 0.6 Å, C₄ at 2.5 Å", "ZrB₂ ends, before relaxing and in one cell of its face, in Zr, B₂ at 1.8 Å"], "other_endings": [], "bonding": "shortest distance across 2.44 Å (Zr–C, the film's atom first); contacts within 1.17 times their covalent radii and 0.7 Å of both atoms' shortest: Zr–C 27.5 per nm² at 2.44–2.48 Å, Zr–Si 36.7 per nm² at 2.87–2.93 Å", "structure": {"cell_A": [[6.149, 0.0, 0.0], [-3.074, 5.325, 0.0], [0.0, 0.0, 50.4]], "symbols": "C Si Si Si Si C C C C Si Si Si Si C C C C Si Si Si Si C C C C Si Si Si Si C C C C Si Si Si Si C C C C Si Si Si Si C C C C Si Si Si Si C C C C Si Si Si Si C C C C Si Si Si Si C C C B B Zr B B Zr B B Zr B B Zr B B Zr B B Zr B B Zr B B Zr B B Zr B B Zr B B Zr B B Zr B B Zr B B Zr B B Zr B B Zr", "substrate_atoms": 72, "positions_from_the_learned_potential_A": [[-1.54, 4.44, 7.36], [4.61, 0.89, 8.0], [3.13, 3.59, 8.25], [1.54, 0.82, 8.24], [-0.06, 3.59, 8.25], [1.54, 4.45, 8.7], [3.09, 1.77, 8.7], [-1.54, 4.44, 9.06], [-0.01, 1.77, 8.71], [1.54, 4.44, 10.68], [3.08, 1.77, 10.68], [-1.54, 4.44, 10.84], [-0.01, 1.77, 10.68], [6.13, 0.01, 11.33], [4.61, 2.64, 11.33], [3.09, 0.01, 11.33], [1.54, 2.66, 11.28], [0.0, 0.0, 13.22], [-1.54, 2.66, 13.22], [3.07, -0.0, 13.22], [1.54, 2.66, 13.22], [1.54, 4.44, 13.85], [3.07, 1.77, 13.85], [-1.54, 4.44, 13.85], [-0.0, 1.77, 13.85], [1.54, 4.44, 15.74], [3.07, 1.77, 15.74], [-1.54, 4.44, 15.74], [-0.0, 1.77, 15.74], [4.61, 0.89, 16.36], [3.07, 3.55, 16.36], [1.54, 0.89, 16.36], [-0.0, 3.55, 16.36], [4.61, 0.89, 18.25], [3.07, 3.55, 18.25], [1.54, 0.89, 18.25], [-0.0, 3.55, 18.25], [0.0, 0.0, 18.87], [-1.54, 2.66, 18.87], [3.07, -0.0, 18.87], [1.54, 2.66, 18.87], [0.0, 0.0, 20.76], [-1.54, 2.66, 20.76], [3.07, -0.0, 20.76], [1.54, 2.66, 20.76], [4.61, 0.89, 21.4], [3.07, 3.55, 21.4], [1.54, 0.89, 21.4], [-0.0, 3.55, 21.4], [4.61, 0.89, 23.28], [3.07, 3.55, 23.28], [1.54, 0.89, 23.28], [-0.0, 3.55, 23.28], [1.54, 4.44, 23.9], [3.07, 1.77, 23.91], [-1.54, 4.44, 23.91], [0.0, 1.77, 23.91], [1.54, 4.44, 25.77], [3.07, 1.77, 25.78], [-1.54, 4.44, 25.78], [-0.0, 1.77, 25.78], [3.06, 5.31, 26.41], [4.61, 2.66, 26.38], [0.01, 5.31, 26.41], [1.54, 2.68, 26.41], [3.04, 5.31, 28.3], [-1.54, 2.66, 28.23], [0.03, 5.31, 28.3], [1.54, 2.7, 28.3], [3.08, 1.78, 28.9], [-1.54, 4.43, 28.9], [-0.01, 1.78, 28.9], [4.61, 2.66, 43.04], [3.07, 1.77, 43.04], [3.08, 3.55, 41.34], [-1.54, 2.66, 39.53], [3.08, 1.77, 39.53], [3.08, 3.55, 37.73], [-1.54, 2.66, 35.92], [3.08, 1.78, 35.92], [3.08, 3.55, 34.12], [-1.54, 2.66, 32.32], [3.07, 1.77, 32.33], [3.06, 3.56, 30.56], [1.54, 2.66, 43.04], [-0.0, 1.77, 43.04], [0.0, 3.55, 41.34], [1.54, 2.66, 39.53], [0.0, 1.77, 39.53], [0.0, 3.55, 37.73], [1.54, 2.66, 35.92], [0.0, 1.78, 35.92], [0.0, 3.55, 34.12], [1.54, 2.66, 32.34], [0.0, 1.78, 32.33], [0.01, 3.56, 30.56], [3.07, 5.32, 43.04], [1.54, 4.43, 43.04], [4.61, 0.89, 41.34], [-3.07, 5.32, 39.53], [1.54, 4.44, 39.53], [4.61, 0.89, 37.73], [0.0, 0.0, 35.92], [1.54, 4.44, 35.92], [4.61, 0.89, 34.12], [3.07, 5.32, 32.34], [1.54, 4.44, 32.32], [4.61, 0.87, 30.56], [0.0, 5.32, 43.04], [-1.54, 4.43, 43.04], [1.54, 0.89, 41.34], [0.0, 5.32, 39.53], [-1.54, 4.44, 39.53], [1.54, 0.89, 37.73], [3.08, 0.0, 35.92], [-1.54, 4.44, 35.92], [1.54, 0.89, 34.12], [0.0, 5.32, 32.34], [-1.54, 4.44, 32.33], [1.54, 0.89, 30.61]], "relaxed_positions_A": [[-1.54, 4.44, 7.36], [4.61, 0.89, 8.0], [3.13, 3.59, 8.25], [1.54, 0.82, 8.24], [-0.06, 3.59, 8.25], [1.54, 4.45, 8.7], [3.09, 1.77, 8.7], [-1.54, 4.44, 9.06], [-0.01, 1.77, 8.71], [1.54, 4.44, 10.68], [3.08, 1.77, 10.68], [-1.54, 4.44, 10.84], [-0.01, 1.77, 10.68], [6.13, 0.01, 11.33], [4.61, 2.64, 11.33], [3.09, 0.01, 11.33], [1.54, 2.66, 11.28], [0.0, 0.0, 13.22], [-1.54, 2.66, 13.22], [3.07, 0.0, 13.22], [1.54, 2.66, 13.22], [1.54, 4.44, 13.85], [3.07, 1.77, 13.85], [-1.54, 4.44, 13.85], [0.0, 1.77, 13.85], [1.54, 4.44, 15.74], [3.07, 1.77, 15.74], [-1.54, 4.44, 15.74], [0.0, 1.77, 15.74], [4.61, 0.89, 16.36], [3.07, 3.55, 16.36], [1.54, 0.89, 16.36], [0.0, 3.55, 16.36], [4.61, 0.89, 18.25], [3.07, 3.55, 18.25], [1.54, 0.89, 18.25], [0.0, 3.55, 18.25], [0.0, 0.0, 18.87], [-1.54, 2.66, 18.87], [3.07, 0.0, 18.87], [1.54, 2.66, 18.87], [0.0, 0.0, 20.76], [-1.54, 2.66, 20.76], [3.07, 0.0, 20.76], [1.54, 2.66, 20.76], [4.61, 0.89, 21.4], [3.07, 3.55, 21.4], [1.54, 0.89, 21.4], [0.0, 3.55, 21.4], [4.61, 0.89, 23.28], [3.07, 3.55, 23.28], [1.54, 0.89, 23.28], [0.0, 3.55, 23.28], [1.54, 4.44, 23.9], [3.07, 1.77, 23.91], [-1.54, 4.44, 23.91], [0.0, 1.77, 23.91], [1.54, 4.44, 25.78], [3.07, 1.77, 25.8], [-1.54, 4.44, 25.8], [0.0, 1.77, 25.8], [3.06, 5.32, 26.42], [4.61, 2.66, 26.39], [0.01, 5.32, 26.42], [1.54, 2.68, 26.42], [3.05, 5.31, 28.32], [-1.54, 2.66, 28.25], [0.02, 5.31, 28.31], [1.53, 2.69, 28.32], [3.08, 1.78, 28.9], [-1.54, 4.43, 28.9], [-0.01, 1.78, 28.9], [4.61, 2.66, 43.08], [3.07, 1.77, 43.08], [3.07, 3.55, 41.38], [-1.54, 2.66, 39.57], [3.07, 1.77, 39.57], [3.07, 3.55, 37.77], [-1.54, 2.66, 35.96], [3.07, 1.78, 35.96], [3.07, 3.55, 34.16], [-1.54, 2.66, 32.34], [3.07, 1.77, 32.37], [3.07, 3.55, 30.58], [1.53, 2.66, 43.08], [-0.0, 1.77, 43.08], [-0.0, 3.55, 41.38], [1.54, 2.66, 39.57], [-0.0, 1.77, 39.57], [-0.0, 3.55, 37.77], [1.54, 2.66, 35.96], [-0.0, 1.78, 35.96], [-0.0, 3.55, 34.16], [1.54, 2.67, 32.37], [0.0, 1.77, 32.37], [-0.0, 3.55, 30.58], [3.07, 5.32, 43.08], [1.53, 4.43, 43.08], [4.61, 0.89, 41.38], [-3.07, 5.32, 39.57], [1.54, 4.44, 39.57], [4.61, 0.89, 37.77], [-0.0, 0.0, 35.96], [1.54, 4.44, 35.96], [4.61, 0.89, 34.16], [3.07, 5.32, 32.37], [1.54, 4.44, 32.35], [4.61, 0.89, 30.58], [-0.0, 5.32, 43.08], [-1.54, 4.43, 43.08], [1.54, 0.89, 41.38], [-0.0, 5.32, 39.57], [-1.54, 4.44, 39.57], [1.54, 0.89, 37.77], [3.07, 0.0, 35.96], [-1.54, 4.44, 35.96], [1.54, 0.89, 34.16], [0.0, 5.32, 32.37], [-1.54, 4.44, 32.37], [1.54, 0.89, 30.63]], "largest_force_eV_per_A": 0.04}, "notes_on_the_results": {"warnings": ["The slab of SiC carries a field, by which its levels are put 0.28 eV higher at the interface than in its middle. The values are less sure for that.", "Alone, the slab of SiC has states deep in its gap, as a face that isn't fully reconstructed does. Its bare levels, the dipole and the work may therefore be far from a real surface's, and so may the line-up where the crystals hardly bond."]}, "run_times": ["structure search with the learned potential PET-MAD and D3 (120 atoms): 312 s on 16 vCPUs (AMD EPYC).", "r²SCAN+rVV10 potentials and edges of a bulk crystal in our DFT code (12 atoms): 10 s on 16 vCPUs (AMD EPYC).", "HSE06 band edges of a bulk crystal in our DFT code (12 atoms): 13 s on 16 vCPUs (Intel Xeon).", "r²SCAN+rVV10 relaxation of a slab in our DFT code, 3 runs (48 to 120 atoms): 68 to 276 s each on 16 vCPUs (Intel Xeon).", "r²SCAN+rVV10 single point of a slab in our DFT code, 3 runs (48 to 120 atoms): 47 to 319 s each on 16 vCPUs (Intel Xeon)."]}